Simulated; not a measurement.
{"subject": "Segregation of Cl to the Σ5 (310)[001] symmetric tilt boundary of Ir (fcc)", "series": ["Guests at the Σ5 (310)[001] symmetric tilt boundary of Ir (fcc), in which the guest changes", "Cl at the grain boundaries of Ir (fcc), in which the boundary changes", "Cl at the Σ5 (310)[001] symmetric tilt boundary of fcc metals, in which the host changes"], "method": "Plane-wave PAW r²SCAN in our DFT code, at a cutoff of 570 eV, with no spin–orbit coupling, zero-point energy or entropy. The periodic cell has 176 sites and one guest for every 0.94 nm² of the boundary, 9.8 Å from its images. Its size is fixed, and its second boundary, whose atoms are held, is 13.8 Å away. The learned potential PET-MAD proposed forms at the boundary from 52 starts. r²SCAN relaxed 7 of those forms, mostly the likeliest to be lowest. The perfect crystal, in a cell of 108 sites, was searched likewise. The starts had the guest both on sites and in holes, and an atom that it replaces goes to the perfect crystal. A guest beside a vacancy wasn't tried, and a large one may lie lower there. Relaxations ran to 0.015 eV/Å, looser than the program's default, on 4 k-points with a Gaussian smearing of 0.25 eV. Each energy is a single point on 23 k-points, at a smearing of 0.15 eV, with a search for lower electronic states, extrapolated to no smearing. In those the program solves a few k-points and interpolates to the rest, which isn't its default, and the search's trials take a coarser mesh. The other cells' meshes are about as dense. The other methods are such single points on r²SCAN's lowest structures, scaled to their own volume of Ir: PBEsol (390 eV, lengths × 0.9959) and RPBE (390 eV, lengths × 1.011). Neighbours are an element's atoms up to 1.25 times as far as its nearest. A segregation energy is a form's energy less that of the guest's lowest form in the perfect crystal, so a negative one means that the boundary binds it. Whether the guest would dissolve or precipitate isn't tested.", "known_errors": "In our tests on 14 cases in metals, twice the area moved the lowest segregation energy by 0.04 eV on average (6% of the mean size, and at most 0.20 eV), and the change in the work of separation by 0.05 eV on average (5% of the mean size, and at most 0.39 eV). Harder searches on other potentials found a form over 0.05 eV lower, in the bulk or at the boundary, in none of 40 random cases, and on the faces in 1 of 40.", "lab_check": "This sort missed its lab check, of segregation energies in metals. Differences between guests' enthalpies in one metal were off by 0.43 eV, or 139% of their measured size. The median of three of our higher-energy boundaries stood for a polycrystal. Ours is the lowest site's energy at 0 K, while a measurement is made hot, and averages over many sites.", "clean_boundary": {"method": "r²SCAN", "crystal": "fcc", "sigma": 5, "disorientation_deg": 36.87, "energy_J_m2": 1.66, "excess_volume_A": 0.41, "work_of_separation_J_m2": 5.01, "roomiest_hole_radius_A": 2.13, "roomiest_hole_radius_in_the_bulk_A": 1.92, "repeat_in_coincidence_cells": 1, "found_by": "A search of 1,660 trials on interatomic potentials, ranked by the learned PET-MAD, varied the grains' slide, the boundary's number of atoms and its repeat, at the crystal's composition. r²SCAN relaxed the lowest candidates, and this is the lowest of those that ended soundly, or the simplest that ties with it."}, "in_the_perfect_crystal": [{"form": "in place of Ir", "r²SCAN": {"site_without_the_guest": {"neighbours": "12 Ir at a mean 2.72 Å", "Voronoi_volume_A3": 14.2}, "guest_off_that_site_A": 0.6, "guest_to_neighbours_A": {"Ir": [2.34, 2.34, 2.34, 2.84, 2.84, 2.84, 2.84, 2.84, 2.84]}, "guest_Voronoi_volume_A3": 14.7, "largest_move_of_the_host_A": 0.09, "guest_Bader_charge_e": -0.31}}], "at_the_boundary": [{"form": "in place of Ir, 0.5 Å from the plane (the roomiest site)", "such_places_per_nm2": 8.56, "r²SCAN": {"site_without_the_guest": {"neighbours": "10 Ir at a mean 2.75 Å", "Voronoi_volume_A3": 16.6}, "guest_off_that_site_A": 0.68, "guest_to_neighbours_A": {"Ir": [2.39, 2.39, 2.76, 2.76, 2.95]}, "guest_Voronoi_volume_A3": 17.8, "largest_move_of_the_host_A": 0.1, "guest_Bader_charge_e": -0.35, "segregation_energy_eV": -2.32}}, {"form": "in place of Ir, 0.2 Å from the plane", "such_places_per_nm2": 8.56, "r²SCAN": {"site_without_the_guest": {"neighbours": "9 Ir at a mean 2.68 Å", "Voronoi_volume_A3": 15.4}, "guest_off_that_site_A": 0.82, "guest_to_neighbours_A": {"Ir": [2.28, 2.33, 2.4, 2.62]}, "guest_Voronoi_volume_A3": 16.7, "largest_move_of_the_host_A": 0.17, "guest_Bader_charge_e": -0.37, "segregation_energy_eV": -2.01}}, {"form": "in place of Ir, 1.3 Å from the plane", "such_places_per_nm2": 8.56, "r²SCAN": {"site_without_the_guest": {"neighbours": "10 Ir at a mean 2.67 Å", "Voronoi_volume_A3": 14.9}, "guest_off_that_site_A": 0.7, "guest_to_neighbours_A": {"Ir": [2.23, 2.27, 2.54]}, "guest_Voronoi_volume_A3": 16.3, "largest_move_of_the_host_A": 0.22, "guest_Bader_charge_e": -0.34, "segregation_energy_eV": -1.53}}, {"form": "interstitial, 0.8 Å from the plane", "such_places_per_nm2": 8.56, "r²SCAN": {"nearest_site_of_the_clean_cell_A": 1.32, "guest_to_neighbours_A": {"Ir": [2.25, 2.32, 2.32, 2.55, 2.56, 2.66]}, "guest_Voronoi_volume_A3": 14.1, "largest_move_of_the_host_A": 1.43, "guest_Bader_charge_e": -0.39, "segregation_energy_eV": -1.39}}, {"form": "in place of Ir, 1.3 Å from the plane", "such_places_per_nm2": 8.56, "r²SCAN": {"site_without_the_guest": {"neighbours": "11 Ir at a mean 2.70 Å", "Voronoi_volume_A3": 14.8}, "guest_off_that_site_A": 1.06, "guest_to_neighbours_A": {"Ir": [2.37, 2.37, 2.47, 2.47, 2.47]}, "guest_Voronoi_volume_A3": 15.8, "largest_move_of_the_host_A": 0.22, "guest_Bader_charge_e": -0.35, "segregation_energy_eV": -1.37}}, {"form": "interstitial, 0.6 Å from the plane", "such_places_per_nm2": 17.11, "r²SCAN": {"nearest_site_of_the_clean_cell_A": 1.09, "guest_to_neighbours_A": {"Ir": [2.26, 2.26, 2.26, 2.3]}, "guest_Voronoi_volume_A3": 14.7, "largest_move_of_the_host_A": 1.23, "guest_Bader_charge_e": -0.38, "segregation_energy_eV": -0.69}}, {"form": "in place of Ir, 3.7 Å from the plane (the tightest site)", "such_places_per_nm2": 8.56, "r²SCAN": {"site_without_the_guest": {"neighbours": "12 Ir at a mean 2.71 Å", "Voronoi_volume_A3": 14.1}, "guest_off_that_site_A": 0.66, "guest_to_neighbours_A": {"Ir": [2.32, 2.33, 2.34, 2.76, 2.83, 2.87, 2.88]}, "guest_Voronoi_volume_A3": 14.8, "largest_move_of_the_host_A": 0.26, "guest_Bader_charge_e": -0.31, "segregation_energy_eV": 0.04}}], "lowest_form": {"segregation_energy_eV": {"r²SCAN": -2.32, "PBEsol": -2.13, "RPBE": -2.13}, "agreement": "The methods agree on the sign. In r²SCAN, PBEsol and RPBE the boundary binds the guest. They span 0.19 eV, or 8% of the largest.", "second_code": "On the same structures and the relaxations' k-points, VASP's r²SCAN differs from our DFT code's by -0.005 eV, or 0.2% of the value."}, "cohesion": {"method": "The cell is parted at the weakest cut that was found for the clean boundary (others may be as weak) by 13 Å of vacuum, with a dipole correction, and relaxed. The change in the work of separation is the guest's energy on the faces less that in its lowest form at the boundary (Rice and Wang's measure), so a positive one strengthens it and a negative one embrittles it. This is ideal brittle parting, with no plasticity, and it matters only as far as the guest gathers there. r²SCAN relaxed 5 of the potential's forms on the faces.", "lab_check": "This sort passed its lab check, of the sign of a guest's effect on cohesion in metals. Most of those measurements are loose, and the size of the change is unchecked.", "with_the_guest_in_its_lowest_form_on_or_just_under_either_face": {"form": "1.6 Å beyond the outermost plane of a face, with one Ir site left empty 3.0 Å away", "r²SCAN": {"site_without_the_guest": {"neighbours": "6 Ir at a mean 2.62 Å"}, "guest_off_that_site_A": 2.99, "guest_to_neighbours_A": {"Ir": [2.37, 2.38]}, "largest_move_of_the_host_A": 0.07, "guest_Bader_charge_e": -0.39, "change_in_work_function_eV": 0.1, "segregation_energy_eV": -7.14}, "change_in_work_of_separation_eV_per_guest": {"r²SCAN": -4.83, "PBEsol": -4.71, "RPBE": -4.7}, "at_this_coverage": {"r²SCAN": {"J_m2": -0.83, "percent_of_the_clean_work": -16.5}}, "agreement": "The methods agree on the sign. In r²SCAN, PBEsol and RPBE it lowers the work of separation of the boundary. They span 0.13 eV, or 3% of the largest."}, "with_the_guest_left_where_that_cut_finds_it": {"form": "1.5 Å beyond the outermost plane of a face, with one Ir site left empty on the other face", "r²SCAN": {"site_without_the_guest": {"neighbours": "8 Ir at a mean 2.67 Å"}, "guest_to_neighbours_A": {"Ir": [2.49, 2.49, 2.49]}, "largest_move_of_the_host_A": 0.08, "guest_Bader_charge_e": -0.4, "change_in_work_function_eV": -0.03, "segregation_energy_eV": -6.34}, "change_in_work_of_separation_eV_per_guest": {"r²SCAN": -4.02, "PBEsol": -3.75, "RPBE": -3.85}, "at_this_coverage": {"r²SCAN": {"J_m2": -0.69, "percent_of_the_clean_work": -13.7}}, "agreement": "The methods agree on the sign. In r²SCAN, PBEsol and RPBE it lowers the work of this parting, which isn't the easiest. They span 0.27 eV, or 7% of the largest."}}, "structure": {"about": "The lowest form at the boundary, relaxed in r²SCAN, in Å, from the guest outwards. The boundary is normal to z.", "cell": [[7.69, 6.079, 0.0], [-7.69, 6.079, 0.0], [0.0, 0.0, 27.56]], "atoms": "Cl 0.00 0.00 0.00; Ir -1.94 0.78 1.15; Ir 1.95 0.78 1.15; Ir 1.98 1.40 -1.32; Ir -1.98 1.40 -1.33; Ir 0.00 0.25 2.94; Ir -1.94 -2.40 -0.07; Ir 1.94 -2.40 -0.07; Ir 0.00 0.81 -3.06; Ir 0.00 2.73 1.67; Ir 1.91 -1.07 -2.38; Ir -1.91 -1.07 -2.38; Ir 0.00 -2.89 -1.82; Ir -1.93 -1.61 2.32; Ir 1.93 -1.62 2.32; Ir 0.00 3.21 -1.80; Ir 0.00 -3.42 1.61; Ir -3.81 -0.44 -0.57; Ir 3.82 -0.44 -0.57; Ir -1.92 3.71 -0.06; Ir 1.93 3.71 -0.06; Ir -1.93 2.05 3.49; Ir 1.93 2.05 3.49; Ir 0.00 -1.65 -4.20; Ir 0.00 -2.20 4.06; Ir -3.84 0.24 2.85; Ir 3.84 0.24 2.85; Ir -1.92 2.61 -3.68; Ir 1.92 2.61 -3.68; Ir -3.83 2.65 1.66; Ir 3.84 2.65 1.65; Ir -3.85 0.79 -3.03; Ir 3.85 0.79 -3.03; Ir -1.92 -0.38 4.72; Ir -3.84 -2.85 -1.80; Ir 3.84 -2.85 -1.80; Ir 1.93 -0.39 4.72; Ir -1.91 0.18 -4.83; Ir 1.92 0.18 -4.83; Ir -1.92 -3.47 -3.66; Ir 1.92 -3.47 -3.66; Ir -1.93 4.47 2.35; Ir 1.93 4.47 2.35; Ir 0.00 1.44 5.32; Ir -1.92 -4.04 3.44; Ir 1.92 -4.04 3.45; Ir 0.00 3.89 4.09; Ir 0.00 5.65 -0.56; Ir 0.00 2.01 -5.48; Ir -5.76 0.72 1.12; Ir 5.77 0.72 1.12; Ir -3.84 -1.65 -4.24; Ir 3.85 -1.65 -4.24; Ir -3.85 -2.19 4.09; Ir 3.85 -2.19 4.09; Ir 5.77 1.37 -1.29; Ir -5.77 1.37 -1.29; Ir 0.00 -5.30 -3.02; Ir 0.00 4.43 -4.23; Ir -5.76 -1.07 -2.39; Ir 5.77 -1.06 -2.39; Ir 0.00 -5.84 2.85; Ir 0.00 -1.01 6.51; Ir 0.00 -0.45 -6.65; Ir -3.85 1.43 5.30; Ir 3.85 1.43 5.30; Ir -1.92 -2.24 -6.08; Ir 1.92 -2.24 -6.08; Ir -1.92 -2.82 5.89; Ir 1.92 -2.82 5.89; Ir 0.00 -4.08 -5.45; Ir -3.84 1.99 -5.46; Ir 3.85 1.99 -5.46; Ir -1.92 3.26 5.91; Ir 1.93 3.26 5.91; Ir 0.00 -4.65 5.29; Ir -1.93 3.85 -6.08; Ir -1.92 0.83 7.15; Ir 1.94 3.85 -6.08; Ir 1.93 0.83 7.15; Ir -5.76 -0.38 4.73; Ir 5.77 -0.38 4.73; Ir -5.77 0.18 -4.84; Ir 5.77 0.18 -4.84; Ir -3.84 -1.01 6.52; Ir 3.85 -1.01 6.52; Ir -1.92 1.40 -7.28; Ir 1.93 1.40 -7.28; Ir -3.84 -0.44 -6.65; Ir 3.84 -0.44 -6.65; Ir 0.00 2.63 7.72; Ir 0.00 5.08 6.53; Ir 0.00 -2.86 -7.89; Ir 0.00 -3.45 7.71; Ir 0.00 3.22 -7.89; Ir -1.92 -1.61 8.34; Ir 1.93 -1.61 8.34; Ir 0.00 5.64 -6.66; Ir -1.92 -1.03 -8.50; Ir 1.92 -1.03 -8.50; Ir 0.00 0.20 8.96; Ir -3.84 2.63 7.71; Ir 3.85 2.63 7.71; Ir 0.00 0.79 -9.07; Ir -5.77 0.83 7.14; Ir 5.77 0.83 7.14; Ir -3.84 -2.86 -7.90; Ir 3.85 -2.86 -7.90; Ir -5.76 1.40 -7.28; Ir 5.77 1.40 -7.28; Ir -1.92 4.47 8.35; Ir 1.92 4.47 8.35; Ir -3.84 0.20 8.96; Ir 3.85 0.20 8.96; Ir -3.84 0.79 -9.07; Ir 3.85 0.79 -9.07; Ir -1.92 2.03 9.56; Ir 1.93 2.03 9.56; Ir -1.92 2.60 -9.71; Ir 1.93 2.60 -9.71; Ir -5.77 -1.03 -8.50; Ir 5.77 -1.03 -8.50; Ir 0.00 -2.24 10.13; Ir 0.01 -1.62 -10.34; Ir -1.92 -3.48 -9.71; Ir 1.92 -3.48 -9.71; Ir 0.00 -5.29 -9.07; Ir -1.92 -4.05 9.56; Ir 1.93 -4.05 9.56; Ir 0.00 -5.87 8.96; Ir 0.00 3.84 10.13; Ir -1.92 -0.43 10.78; Ir 1.93 -0.43 10.78; Ir -3.84 -2.24 10.13; Ir 3.85 -2.24 10.13; Ir -1.92 0.17 -10.94; Ir 1.93 0.17 -10.94; Ir -3.84 -1.62 -10.34; Ir 3.85 -1.62 -10.34; Ir 0.00 4.45 -10.33; Ir 0.01 1.42 11.40; Ir 0.00 2.02 -11.44; Ir -3.84 1.43 11.40; Ir 3.85 1.43 11.40; Ir 0.00 -4.05 -11.44; Ir -5.76 -0.42 10.78; Ir -3.84 2.03 -11.44; Ir 5.77 -0.42 10.78; Ir 3.85 2.02 -11.44; Ir 0.01 -4.65 11.40; Ir -5.76 0.17 -10.94; Ir 5.77 0.17 -10.94; Ir -1.92 -2.86 12.00; Ir 1.93 -2.86 12.00; Ir -1.92 -2.25 -12.16; Ir 1.93 -2.25 -12.16; Ir 0.00 -1.02 12.50; Ir -1.92 3.22 12.00; Ir 1.93 3.22 12.00; Ir 0.00 -0.31 -12.66; Ir -1.92 3.83 -12.16; Ir 1.93 3.83 -12.16; Ir -3.84 -1.01 12.50; Ir 3.85 -1.02 12.50; Ir -3.84 -0.31 -12.66; Ir 3.85 -0.31 -12.66; Ir -1.92 0.79 13.22; Ir 1.93 0.79 13.22; Ir 0.00 5.06 12.50; Ir 0.00 5.77 -12.66; Ir 0.00 2.72 13.72; Ir 0.00 -3.35 13.72; Ir -5.76 0.79 13.22; Ir 5.77 0.79 13.22; Ir -3.84 2.73 13.72; Ir 3.85 2.72 13.72"}, "run_times": ["relaxations with the learned potential PET-MAD, which propose the guest's sites, 3 runs (108 to 176 atoms): 163 to 407 s each on 16 vCPUs (AMD EPYC).", "r²SCAN relaxation in our DFT code, 3 runs (108 to 109 atoms): 135 to 346 s each on 8 vCPUs (AMD EPYC).", "r²SCAN single point, with a search for lower electronic states, in our DFT code (108 atoms): 302 s on 16 vCPUs (AMD EPYC).", "r²SCAN single point, with a search for lower electronic states, in our DFT code (108 atoms): 48 s on one H100.", "PBEsol stresses of the perfect crystal, for its lattice, in our DFT code (1 atoms): 5 s on 16 vCPUs (AMD EPYC).", "PBEsol single point, with a search for lower electronic states, in our DFT code, 7 runs (108 to 176 atoms): 19 to 45 s each on one H200.", "RPBE stresses of the perfect crystal, for its lattice, in our DFT code (1 atoms): 5 s on 16 vCPUs (AMD EPYC).", "RPBE single point, with a search for lower electronic states, in our DFT code (108 atoms): 19 s on one H100.", "RPBE single point, with a search for lower electronic states, in our DFT code, 6 runs (108 to 176 atoms): 21 to 55 s each on one H200.", "r²SCAN relaxation in our DFT code (176 atoms): 16 s on one H100.", "r²SCAN relaxation in our DFT code, 10 runs (176 to 177 atoms): 449 to 865 s each on 16 vCPUs (AMD EPYC, Intel Xeon).", "r²SCAN single point, with a search for lower electronic states, in our DFT code, 12 runs (176 to 177 atoms): 61 to 120 s each on one H200.", "r²SCAN relaxation in our DFT code, 7 runs (176 to 177 atoms): 18 to 42 s each on one H200."]}